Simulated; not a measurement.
{"material": "amorphous Al₃₇Ta₃₂Si₃₁ oxide", "family": "silicate, aluminate and oxynitride glasses", "design": {"Al": 37, "Mg": 0, "Sr": 0, "La": 0, "Y": 0, "Sc": 0, "Ta": 32, "Ti": 0, "nitrogen": 0}, "nominal_atomic_percent": {"Al": 12.44, "Ta": 10.76, "Si": 10.42, "O": 66.39}, "method": "One small cell of this glass, which a learned potential quenched from the melt. r²SCAN in the DFT code relaxed the atoms without spin, in a cell whose volume the potential had set, and HSE06 was run on the result. A gap lies between a cell's highest filled and lowest empty levels at Γ, so tail and defect states count. The formation energy is from the elements' crystals and O₂ and N₂ molecules, with no correction. The quench is many orders of magnitude faster than any real melt's, and the glass has no hydrogen or pores, so a deposited film may be denser or lighter. This composition may crystallise or unmix when it is really melted.", "check_against_measurements": "None of these values has been checked against measurements.", "atoms_in_the_cell": {"Al": 10, "O": 51, "Si": 8, "Ta": 8}, "shows_crystalline_order": false, "formation_energy_ev_per_atom": -2.98, "r2scan_gap_ev": 3.367, "hse06_gap_ev": 4.571, "relaxation": {"converged": true, "steps": 11, "energy_change_ev": -0.222, "largest_force_left_ev_per_angstrom": 0.027}, "structure_from_the_learned_potential": {"cubic_cell_side_angstrom": 10.461, "positions_angstrom": {"Al": [[9.087, 7.654, 1.325], [3.149, 1.618, 1.541], [1.41, 7.53, 0.352], [2.382, 9.263, 4.826], [0.107, 7.425, 6.188], [10.349, 2.404, 9.391], [5.058, 2.37, 9.33], [10.037, 2.224, 6.469], [0.046, 4.807, 0.979], [3.109, 6.602, 5.569]], "O": [[0.054, 6.62, 1.095], [4.435, 7.987, 1.259], [9.664, 9.307, 1.452], [1.06, 1.436, 6.956], [9.86, 8.72, 7.239], [9.969, 3.364, 7.868], [9.344, 3.346, 0.09], [7.696, 9.994, 8.814], [5.264, 4.45, 3.739], [2.832, 5.715, 4.023], [3.825, 2.736, 0.3], [3.64, 2.786, 6.379], [3.158, 10.301, 5.999], [8.604, 5.51, 8.294], [6.733, 7.321, 7.51], [4.347, 5.271, 1.226], [6.007, 1.863, 7.824], [3.195, 5.352, 6.763], [5.443, 6.647, 9.703], [1.434, 1.199, 1.364], [7.279, 2.911, 4.633], [3.802, 1.088, 8.751], [8.426, 7.843, 10.07], [9.861, 4.326, 2.535], [7.496, 5.193, 0.128], [4.558, 7.498, 5.898], [1.958, 8.77, 1.491], [1.779, 7.811, 5.659], [1.62, 2.784, 9.389], [10.014, 3.024, 4.971], [1.051, 10.063, 3.981], [0.575, 5.059, 9.556], [2.783, 6.49, 10.197], [3.95, 0.106, 1.65], [7.531, 3.24, 2.012], [9.481, 1.308, 2.839], [6.6, 2.74, 10.104], [0.652, 8.468, 9.587], [8.089, 7.162, 2.606], [3.234, 2.706, 2.939], [10.08, 0.683, 9.27], [7.62, 5.382, 4.57], [3.52, 8.813, 3.613], [1.833, 4.41, 1.282], [6.087, 9.652, 6.425], [9.534, 7.217, 4.831], [0.364, 5.92, 7.041], [5.729, 4.421, 6.313], [8.661, 1.147, 6.606], [6.97, 7.842, 4.881], [4.274, 3.972, 8.644]], "Si": [[6.454, 4.282, 4.842], [7.673, 3.587, 0.456], [3.497, 9.089, 2.045], [10.144, 5.017, 8.146], [4.248, 4.191, 6.972], [4.318, 6.67, 0.372], [8.106, 6.913, 4.194], [6.03, 8.012, 6.177]], "Ta": [[9.61, 9.356, 8.955], [8.885, 3.026, 3.449], [3.609, 4.515, 2.865], [2.888, 1.236, 7.144], [7.092, 0.492, 7.336], [0.345, 0.048, 2.333], [2.638, 4.165, 10.029], [7.304, 6.557, 9.195]]}}, "structure_relaxed_by_dft": {"cubic_cell_side_angstrom": 10.461, "positions_angstrom": {"Al": [[9.1, 7.677, 1.349], [3.112, 1.656, 1.571], [1.412, 7.561, 0.359], [2.384, 9.279, 4.816], [0.09, 7.414, 6.176], [10.316, 2.403, 9.387], [5.041, 2.328, 9.302], [10.053, 2.254, 6.464], [0.056, 4.822, 0.978], [3.088, 6.598, 5.607]], "O": [[0.067, 6.635, 1.109], [4.448, 8.043, 1.271], [9.655, 9.334, 1.467], [1.095, 1.497, 6.947], [9.86, 8.736, 7.229], [9.967, 3.396, 7.877], [9.316, 3.337, 0.093], [7.676, 9.977, 8.738], [5.295, 4.442, 3.799], [2.866, 5.686, 4.059], [3.79, 2.772, 0.311], [3.715, 2.814, 6.301], [3.181, 10.288, 6.003], [8.662, 5.599, 8.304], [6.739, 7.314, 7.518], [4.372, 5.33, 1.275], [5.975, 1.757, 7.806], [3.209, 5.342, 6.804], [5.445, 6.71, 9.736], [1.399, 1.218, 1.385], [7.235, 2.79, 4.682], [3.718, 1.13, 8.724], [8.409, 7.843, 10.081], [9.891, 4.346, 2.533], [7.446, 5.164, 0.076], [4.509, 7.523, 5.972], [1.96, 8.805, 1.482], [1.757, 7.813, 5.631], [1.587, 2.814, 9.395], [9.996, 3.106, 4.997], [1.044, 10.086, 3.971], [0.592, 5.091, 9.565], [2.796, 6.521, 10.221], [3.934, 0.156, 1.676], [7.511, 3.291, 2.033], [9.466, 1.391, 2.889], [6.57, 2.691, 10.114], [0.601, 8.445, 9.584], [8.102, 7.076, 2.585], [3.204, 2.748, 2.967], [10.078, 0.686, 9.254], [7.765, 5.161, 4.451], [3.508, 8.815, 3.606], [1.859, 4.408, 1.253], [6.217, 9.578, 6.289], [9.489, 7.181, 4.849], [0.395, 5.914, 7.027], [5.776, 4.464, 6.338], [8.711, 1.143, 6.617], [6.856, 7.526, 4.849], [4.291, 3.931, 8.633]], "Si": [[6.491, 4.192, 4.878], [7.632, 3.567, 0.462], [3.485, 9.122, 2.041], [10.171, 5.042, 8.152], [4.285, 4.198, 6.978], [4.321, 6.715, 0.404], [8.108, 6.777, 4.164], [6.024, 7.947, 6.158]], "Ta": [[9.596, 9.361, 8.938], [8.863, 3.123, 3.487], [3.677, 4.526, 2.899], [2.926, 1.284, 7.066], [7.12, 0.455, 7.256], [0.282, 0.116, 2.367], [2.622, 4.178, 10.012], [7.293, 6.561, 9.196]]}}, "run_times": ["a learned potential's quench at 7 K/ps in LAMMPS, 4 melts to a run, 4 runs (399 to 401 atoms): 4,457 to 4,915 s each on 4 vCPUs (AMD EPYC).", "a learned potential's quench of 6 small cells in LAMMPS (77 atoms): 171 s on 4 vCPUs (AMD EPYC).", "r²SCAN relaxation, 6 runs (77 to 80 atoms): 36 to 76 s each on 16 vCPUs (AMD EPYC).", "r²SCAN single point, 6 runs (77 to 80 atoms): 6 to 15 s each on 16 vCPUs (AMD EPYC, Intel Xeon).", "HSE06 single point, 6 runs (77 to 80 atoms): 20 to 32 s each on 16 vCPUs (AMD EPYC, Intel Xeon)."]}